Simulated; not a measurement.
{"material": "Fm-3m LaH₂(111) on Pmc2₁ AlGaN₂(010) [wurtzite (10-10)]", "family": "metals on semiconductors and insulators", "design": {"substrate": "AlGaN2", "film": "LaH2", "fit": 1}, "method": "One abrupt interface between two stoichiometric slabs in vacuum, at 0 K, with the film strained to the substrate. Indices are on the axes of each space group's standard setting. Each crystal was relaxed beforehand in r²SCAN+rVV10 in VASP. The learned potential PET-MAD ranked its faces and endings, and with D3 chose the arrangement, and but for magnetic metals and some other magnets set the film's thinning and inner displacements and each slab's far face, which DFT holds as they are. r²SCAN+rVV10 in our DFT code (PAW, 480 eV, dipole correction) relaxed up to 6 Å on each side of the interface, and the same atoms of each slab alone, for up to three pairs of endings. The values are those of the pair with the highest work of separation less the cost of its two cuts, which is the potential's less what the bare slabs gain in DFT. Band edges are those of the unstrained bulk crystals in HSE06, plus any spin–orbit shift from r²SCAN in VASP, lined up by the atoms' potentials in each slab's middle, and followed to the interface along any field there.", "check_against_measurements": {"summary": "The barriers were compared with published measurements on 249 pairs, whatever face was measured and with a pair's two barriers related by its measured gap, and were 0.45 eV off for electrons and 0.53 for holes (root mean square), with the largest misses on wide gaps. Their differences between two substrates under one metal beat predicting none, though for electrons only narrowly without the gaps of over 5 eV, but those between two metals on one substrate didn't: they were 0.44 eV off against 0.38, though 70% of those measured at 0.2 eV or more had the right sign. The works were compared with those of 62 pairs, mostly from liquid drops on ceramics or glass and then raised by 28% (the median by which the solid metals' calculated surface energies exceed their liquids' measured surface tensions), and were 0.76 J/m² too high on average, most of all on nitrides, SiC and diamond, and their differences were worse than predicting none (1.04 against 0.54 J/m²). The dipole is unchecked. Where two metals' barriers were calculated to differ by 0.65 eV or more, the measured difference was typically a third of that, so a ranking of metals is the calculation's, and may not hold in real contacts. The 25 electron barriers that were calculated at 0.6 eV or less, with 1.5 eV or more for holes, were 0.5 eV too low on average. About a fifth of the library was added after this comparison: most of its magnets, ordered alloys and semimetals, every crystal of over 24 atoms, and those with Pr, Nd or a noble gas. Eleven electron barriers with those metals, seven of them Cr's, were then 0.77 eV off, or 0.43 without Cr on BN, which was 2.2 eV too low. Three more were stopped unfinished.", "properties": {"electron barrier": {"bar": "missed, with an error in a change of substrate of 0.63 eV, against a bar of 0.40 and 1.31 for predicting no change", "least_change_taken_as_resolved": "0.65 eV"}, "hole barrier": {"bar": "missed, with an error in a change of substrate of 0.80 eV, against a bar of 0.40 and 1.71 for predicting no change", "least_change_taken_as_resolved": "0.8 eV"}}, "failed": {"a barrier's change between two metals on one substrate": "an error of 0.44 eV, against a bar of 0.40 and 0.38 for predicting no change", "work of separation": "an error in a change of 1.04 J/m², against a bar of 0.45 and 0.54 for predicting no change"}}, "known_limit": "Against measurements of liquid metals on crystals with a gap, this method's works of separation did worse than predicting no change. They are those of ideal, clean faces, and can be many times the measured ones, above all on diamond, SiC and nitrides.", "warnings": ["Under this face, AlGaN₂'s ordered cell has planes with unlike shares of Ga and Al, where a random alloy's are alike. So its bare levels and the values belong to this ordering and ending, and needn't be the alloy's.", "AlGaN₂ is a small ordered cell, which stands for a crystal whose mixed atoms are usually disordered. Its gap and band edges may differ from a random one's by a few tenths of an eV.", "Nothing tests how far the two crystals would react in time, or whether this interface could be grown. Other faces, endings or oxygen contents can give very different values."], "caution": "Some of these results are doubtful; see the notes after them.", "substrate": {"formula": "AlGaN2", "space_group": "Pmc2_1", "lattice_lengths_A": [3.141, 5.435, 5.088], "face": "(010)", "cells_in_the_ending": 1, "outer_planes_before_relaxing": "GaN, AlN at 0.9 Å, AlN at 2.7 Å", "on_the_relaxed_bare_face": "each element's outermost atom lies at a depth of 0.0 Å for N, 0.2 Å for Ga and 0.8 Å for Al", "hse06_gap_eV": 4.39, "r2scan_rvv10_gap_without_spin_orbit_coupling_eV": 3.55, "spin_orbit_coupling_included": true, "bare_ionisation_energy_eV": 6.84, "bare_electron_affinity_eV": 2.45}, "film": {"formula": "LaH2", "space_group": "Fm-3m", "lattice_lengths_A": [5.651, 5.651, 5.651], "face": "(111)", "cells_in_the_ending": 1, "outer_planes_before_relaxing": "H, La at 0.8 Å, H at 1.6 Å", "on_the_relaxed_bare_face": "each element's outermost atom lies at a depth of 0.0 Å for H and 0.9 Å for La", "note": "The lattice lengths are the unstrained crystal's, and the bare levels the strained film's.", "bare_work_function_eV": 2.62}, "fit": "7 cells of LaH₂(111) on 6 of AlGaN₂(010), with [12-3] along [001], in 95.9 Å² and 276 atoms; the film is strained by +2.9% and −3.8% in the plane and +0.2% along its normal", "values": {"electron_barrier_eV": 1.73, "hole_barrier_eV": 2.66, "work_of_separation_J_per_m2": 1.81, "shortest_distance_across_A": 1.67, "interface_dipole_eV": -1.55}, "standard_errors": {}, "definitions": {"electron_barrier_eV": "The substrate's conduction edge less the Fermi level.", "hole_barrier_eV": "The Fermi level less the substrate's valence edge.", "work_of_separation_J_per_m2": "The energy to part the interface into two relaxed slabs, with the film still strained.", "shortest_distance_across_A": "The shortest distance between an atom of the substrate and one of the film.", "interface_dipole_eV": "How far joining raises the film's levels against the substrate's, from where a common vacuum level puts them."}, "search": ["the learned potential PET-MAD, with D3's dispersion, relaxed 32 placings, and has a work of separation of 1.94 J/m² for this one", "AlGaN₂ ends, before relaxing and in one cell of its face, in GaN, AlN at 0.9 Å, AlN at 2.7 Å", "LaH₂ ends, before relaxing and in one cell of its face, in H, La at 0.8 Å, H at 1.6 Å", "AlGaN₂'s indices are on its ordered cell's axes, and its (010) is the (10-10) face of its parent wurtzite"], "other_endings": [], "bonding": "shortest distance across 1.67 Å (H–Ga, the film's atom first); contacts within 1.17 times their covalent radii and 0.7 Å of both atoms' shortest: H–Ga 3.1 per nm² at 1.67–1.74 Å, La–N 9.4 per nm² at 2.38–3.24 Å, La–Ga 6.3 per nm² at 2.90–3.64 Å, La–Al 2.1 per nm² at 3.17–3.34 Å", "structure": {"cell_A": [[0.0, 10.175, 0.0], [-9.424, -5.088, 0.0], [0.0, 0.0, 46.08]], "symbols": "Ga N Al N N Al N Ga Ga N Al N N Al N Ga Ga N Al N N Al N Ga Ga N Al N N Al N Ga Ga N Al N N Al N Ga Ga N Al N N Al N Ga Ga N Al N N Al N Ga Ga N Al N N Al N Ga Ga N Al N N Al N Ga Ga N Al N N Al N Ga Ga N Al N N Al N Ga Ga N Al N N Al N Ga Ga N Al N N Al N Ga Ga N Al N N Al N Ga Ga N Al N N Al N Ga Ga N Al N N Al N Ga Ga N Al N N Al N Ga Ga N Al N N Al N Ga Ga N Al N N Al N Ga Ga N Al N N Al N Ga Ga N Al N N Al N Ga Ga N Al N N Al N Ga Ga N Al N N Al N Ga Ga N Al N N Al N Ga H La H H La H H La H H La H H La H H La H H La H H La H H La H H La H H La H H La H H La H H La H H La H H La H H La H H La H H La H H La H H La H H La H H La H H La H H La H H La H H La H H La H", "substrate_atoms": 192, "positions_from_the_learned_potential_A": [[-6.28, 0.17, 6.82], [-6.28, 1.96, 6.61], [-4.71, 2.53, 7.37], [-4.71, 4.42, 7.48], [-4.71, 1.89, 9.22], [-4.71, 0.01, 9.3], [-6.28, 4.5, 10.12], [-6.28, 2.53, 10.14], [-6.28, 0.0, 11.98], [-6.28, 1.96, 12.01], [-4.71, 2.54, 12.88], [-4.71, 4.43, 12.92], [-4.71, 1.89, 14.65], [-4.71, 0.0, 14.69], [-6.28, 4.51, 15.56], [-6.28, 2.55, 15.59], [-6.28, 0.0, 17.42], [-6.28, 1.96, 17.45], [-4.71, 2.54, 18.32], [-4.71, 4.43, 18.36], [-4.71, 1.89, 20.08], [-4.71, 0.0, 20.12], [-6.28, 4.51, 20.99], [-6.28, 2.55, 21.02], [-6.28, -0.02, 22.84], [-6.27, 1.95, 22.86], [-4.72, 2.57, 23.72], [-4.72, 4.45, 23.86], [-4.75, 1.89, 25.5], [-4.73, -0.02, 25.55], [-6.31, 4.45, 26.6], [-6.37, 2.53, 26.27], [-6.28, 5.26, 6.82], [-6.28, -3.12, 6.61], [-4.71, 7.62, 7.37], [-4.71, -0.67, 7.48], [-4.71, 6.98, 9.22], [-4.71, 5.1, 9.3], [-6.28, -0.59, 10.12], [-6.28, -2.56, 10.14], [-6.28, 5.09, 11.98], [-6.28, -3.12, 12.01], [-4.71, -2.54, 12.88], [-4.71, -0.66, 12.92], [-4.71, 6.98, 14.65], [-4.71, 5.09, 14.69], [-6.28, -0.58, 15.56], [-6.28, -2.54, 15.59], [-6.28, 5.09, 17.42], [-6.28, -3.12, 17.45], [-4.71, -2.54, 18.32], [-4.71, -0.66, 18.36], [-4.71, 6.98, 20.08], [-4.71, 5.09, 20.12], [-6.28, -0.58, 20.99], [-6.28, -2.54, 21.02], [-6.26, 5.1, 22.85], [-6.27, -3.13, 22.9], [-4.71, 7.62, 23.81], [-4.72, -0.66, 23.79], [-4.66, 6.98, 25.62], [-4.7, 5.09, 25.68], [-6.31, -0.55, 26.41], [-6.25, -2.57, 26.59], [-3.14, 0.17, 6.82], [-3.14, 1.96, 6.61], [-1.57, 2.53, 7.37], [-1.57, 4.42, 7.48], [-1.57, 1.89, 9.22], [-1.57, 0.01, 9.3], [-3.14, 4.5, 10.12], [-3.14, 2.53, 10.14], [-3.14, 0.0, 11.98], [-3.14, 1.96, 12.01], [-1.57, 2.54, 12.88], [-1.57, 4.43, 12.92], [-1.57, 1.89, 14.65], [-1.57, 0.0, 14.69], [-3.14, 4.51, 15.56], [-3.14, 2.55, 15.59], [-3.14, 0.0, 17.42], [-3.14, 1.96, 17.45], [-1.57, 2.54, 18.32], [-1.57, 4.43, 18.36], [-1.57, 1.89, 20.08], [-1.57, 0.0, 20.12], [-3.14, 4.51, 20.99], [-3.14, 2.55, 21.02], [-3.15, -0.0, 22.84], [-3.14, 1.97, 22.89], [-1.57, 2.57, 23.71], [-1.58, 4.45, 23.82], [-1.56, 1.93, 25.5], [-1.55, 0.05, 25.54], [-3.11, 4.5, 26.59], [-3.17, 2.59, 26.31], [-3.14, 5.26, 6.82], [-3.14, 7.05, 6.61], [-1.57, 7.62, 7.37], [-1.57, -0.67, 7.48], [-1.57, 6.98, 9.22], [-1.57, 5.1, 9.3], [-3.14, -0.59, 10.12], [-3.14, 7.62, 10.14], [-3.14, 5.09, 11.98], [-3.14, 7.05, 12.01], [-1.57, 7.63, 12.88], [-1.57, -0.66, 12.92], [-1.57, 6.98, 14.65], [-1.57, 5.09, 14.69], [-3.14, -0.58, 15.56], [-3.14, 7.63, 15.59], [-3.14, 5.09, 17.42], [-3.14, 7.05, 17.45], [-1.57, 7.63, 18.32], [-1.57, -0.66, 18.36], [-1.57, 6.98, 20.08], [-1.57, 5.09, 20.12], [-3.14, -0.58, 20.99], [-3.14, 7.63, 21.02], [-3.16, 5.09, 22.86], [-3.17, 7.04, 22.88], [-1.61, 7.65, 23.68], [-1.55, -0.64, 23.79], [-1.59, 7.01, 25.47], [-1.58, 5.12, 25.59], [-3.12, -0.44, 26.41], [-3.06, 7.75, 26.59], [-0.0, 0.17, 6.82], [-9.42, -3.12, 6.61], [-7.85, -2.56, 7.37], [-7.85, -0.67, 7.48], [-7.85, -3.19, 9.22], [-7.85, 5.1, 9.3], [-0.0, 4.5, 10.12], [-0.0, 2.53, 10.14], [0.0, 0.0, 11.98], [0.0, 1.96, 12.01], [-7.85, -2.54, 12.88], [-7.85, -0.66, 12.92], [-7.85, -3.2, 14.65], [-7.85, 5.09, 14.69], [0.0, 4.51, 15.56], [0.0, 2.55, 15.59], [0.0, 0.0, 17.42], [0.0, 1.96, 17.45], [-7.85, -2.54, 18.32], [-7.85, -0.66, 18.36], [-7.85, -3.2, 20.08], [-7.85, 5.09, 20.12], [0.0, 4.51, 20.99], [0.0, 2.55, 21.02], [-9.42, -5.08, 22.83], [-9.42, -3.12, 22.89], [-7.83, -2.55, 23.73], [-7.87, -0.66, 23.78], [-7.82, -3.23, 25.52], [-7.8, 5.06, 25.54], [-0.02, 4.56, 26.53], [-9.38, -2.45, 26.29], [-0.0, 5.26, 6.82], [-9.42, 1.96, 6.61], [-7.85, 2.53, 7.37], [-7.85, 4.42, 7.48], [-7.85, 1.89, 9.22], [-7.85, 0.01, 9.3], [-0.0, 9.59, 10.12], [-0.0, 7.62, 10.14], [0.0, 5.09, 11.98], [0.0, 7.05, 12.01], [-7.85, 2.54, 12.88], [-7.85, 4.43, 12.92], [-7.85, 1.89, 14.65], [-7.85, 0.0, 14.69], [0.0, 9.6, 15.56], [0.0, 7.63, 15.59], [0.0, 5.09, 17.42], [0.0, 7.05, 17.45], [-7.85, 2.54, 18.32], [-7.85, 4.43, 18.36], [-7.85, 1.89, 20.08], [-7.85, 0.0, 20.12], [0.0, 9.6, 20.99], [0.0, 7.63, 21.02], [-0.01, 5.08, 22.84], [-0.03, 7.05, 22.87], [-7.85, 2.55, 23.62], [-7.84, 4.42, 23.78], [-7.89, 1.86, 25.38], [-7.89, -0.03, 25.54], [-9.4, 4.53, 26.51], [-9.42, 2.73, 25.98], [-5.01, 0.64, 39.47], [-6.82, -0.78, 38.56], [-7.31, 1.44, 37.82], [-6.83, -0.76, 36.22], [-7.31, 1.46, 35.36], [-5.1, 0.78, 34.53], [-7.3, 1.45, 32.91], [-5.09, 0.77, 32.11], [-6.9, -0.64, 31.29], [-5.07, 0.91, 29.58], [-6.85, -0.57, 28.71], [-6.74, 1.8, 27.79], [-7.7, 3.55, 39.47], [-0.09, 7.22, 38.56], [-0.57, 9.44, 37.82], [-0.1, 7.23, 36.22], [-0.57, 9.45, 35.36], [-7.79, 3.69, 34.53], [-0.56, 9.44, 32.91], [-7.76, 3.67, 32.11], [-0.2, 7.37, 31.3], [-7.78, 3.48, 29.59], [-0.48, 7.4, 28.97], [-0.68, 9.59, 29.61], [-3.66, 4.27, 39.47], [-5.47, 2.86, 38.56], [-5.96, 5.08, 37.82], [-5.48, 2.87, 36.22], [-5.96, 5.09, 35.36], [-3.75, 4.42, 34.53], [-5.95, 5.08, 32.91], [-3.7, 4.4, 32.18], [-5.55, 3.0, 31.33], [-3.64, 4.4, 29.76], [-5.41, 3.17, 28.99], [-6.13, 5.18, 29.89], [-0.97, 1.37, 39.47], [-2.78, -0.05, 38.56], [-3.27, 2.17, 37.82], [-2.79, -0.04, 36.22], [-3.27, 2.19, 35.36], [-1.06, 1.51, 34.53], [-3.26, 2.18, 32.91], [-1.05, 1.49, 32.06], [-2.89, 0.07, 31.31], [-1.26, 1.66, 29.64], [-2.91, -0.06, 28.76], [-3.25, 2.22, 28.03], [-6.35, -3.0, 39.47], [-8.17, 5.76, 38.56], [-8.65, -2.19, 37.82], [-8.18, -4.4, 36.22], [-8.65, -2.18, 35.36], [-6.44, -2.85, 34.53], [-8.64, -2.19, 32.91], [-6.48, -2.88, 32.1], [-8.3, -4.3, 31.14], [-6.69, -2.78, 29.72], [-8.11, 5.68, 28.64], [-0.02, 2.26, 27.91], [-2.31, 7.91, 39.47], [-4.13, 6.49, 38.56], [-4.61, -1.46, 37.82], [-4.14, 6.5, 36.22], [-4.61, -1.45, 35.36], [-2.4, 8.05, 34.53], [-4.6, -1.46, 32.91], [-2.39, 8.04, 32.2], [-4.22, 6.64, 31.4], [-2.52, 8.04, 29.82], [-4.36, 6.61, 29.04], [-4.75, -1.31, 29.5], [-9.04, -0.09, 39.47], [-1.44, 3.58, 38.56], [-1.92, 5.81, 37.82], [-1.44, 3.6, 36.22], [-1.92, 5.82, 35.36], [-9.14, 0.05, 34.53], [-1.91, 5.81, 32.91], [-9.1, 0.04, 32.12], [-1.51, 3.74, 31.2], [-9.1, 0.09, 29.64], [-1.54, 3.87, 28.68], [-2.09, 5.94, 29.51]], "relaxed_positions_A": [[-6.28, 0.17, 6.82], [-6.28, 1.96, 6.61], [-4.71, 2.53, 7.37], [-4.71, 4.42, 7.48], [-4.71, 1.89, 9.22], [-4.71, 0.01, 9.3], [-6.28, 4.5, 10.12], [-6.28, 2.53, 10.14], [-6.28, 0.0, 11.98], [-6.28, 1.96, 12.01], [-4.71, 2.54, 12.88], [-4.71, 4.43, 12.92], [-4.71, 1.89, 14.65], [-4.71, 0.0, 14.69], [-6.28, 4.51, 15.56], [-6.28, 2.55, 15.59], [-6.28, 0.0, 17.42], [-6.28, 1.96, 17.45], [-4.71, 2.54, 18.32], [-4.71, 4.43, 18.36], [-4.71, 1.89, 20.08], [-4.71, 0.0, 20.12], [-6.28, 4.51, 20.99], [-6.28, 2.55, 21.02], [-6.28, -0.01, 22.86], [-6.29, 1.95, 22.85], [-4.72, 2.55, 23.7], [-4.71, 4.43, 23.84], [-4.77, 1.87, 25.46], [-4.74, -0.05, 25.57], [-6.28, 4.46, 26.61], [-6.38, 2.54, 26.27], [-6.28, 5.26, 6.82], [-6.28, -3.12, 6.61], [-4.71, 7.62, 7.37], [-4.71, -0.67, 7.48], [-4.71, 6.98, 9.22], [-4.71, 5.1, 9.3], [-6.28, -0.59, 10.12], [-6.28, -2.56, 10.14], [-6.28, 5.09, 11.98], [-6.28, -3.12, 12.01], [-4.71, -2.54, 12.88], [-4.71, -0.66, 12.92], [-4.71, 6.98, 14.65], [-4.71, 5.09, 14.69], [-6.28, -0.58, 15.56], [-6.28, -2.54, 15.59], [-6.28, 5.09, 17.42], [-6.28, -3.12, 17.45], [-4.71, -2.54, 18.32], [-4.71, -0.66, 18.36], [-4.71, 6.98, 20.08], [-4.71, 5.09, 20.12], [-6.28, -0.58, 20.99], [-6.28, -2.54, 21.02], [-6.25, 5.1, 22.85], [-6.25, -3.12, 22.88], [-4.68, 7.62, 23.8], [-4.71, -0.67, 23.78], [-4.63, 6.94, 25.59], [-4.68, 5.04, 25.65], [-6.32, -0.59, 26.4], [-6.25, -2.59, 26.5], [-3.14, 0.17, 6.82], [-3.14, 1.96, 6.61], [-1.57, 2.53, 7.37], [-1.57, 4.42, 7.48], [-1.57, 1.89, 9.22], [-1.57, 0.01, 9.3], [-3.14, 4.5, 10.12], [-3.14, 2.53, 10.14], [-3.14, 0.0, 11.98], [-3.14, 1.96, 12.01], [-1.57, 2.54, 12.88], [-1.57, 4.43, 12.92], [-1.57, 1.89, 14.65], [-1.57, 0.0, 14.69], [-3.14, 4.51, 15.56], [-3.14, 2.55, 15.59], [-3.14, 0.0, 17.42], [-3.14, 1.96, 17.45], [-1.57, 2.54, 18.32], [-1.57, 4.43, 18.36], [-1.57, 1.89, 20.08], [-1.57, 0.0, 20.12], [-3.14, 4.51, 20.99], [-3.14, 2.55, 21.02], [-3.14, -0.01, 22.86], [-3.13, 1.97, 22.88], [-1.56, 2.58, 23.74], [-1.57, 4.46, 23.84], [-1.56, 1.94, 25.54], [-1.54, 0.03, 25.56], [-3.11, 4.46, 26.58], [-3.22, 2.55, 26.29], [-3.14, 5.26, 6.82], [-3.14, 7.05, 6.61], [-1.57, 7.62, 7.37], [-1.57, -0.67, 7.48], [-1.57, 6.98, 9.22], [-1.57, 5.1, 9.3], [-3.14, -0.59, 10.12], [-3.14, 7.62, 10.14], [-3.14, 5.09, 11.98], [-3.14, 7.05, 12.01], [-1.57, 7.63, 12.88], [-1.57, -0.66, 12.92], [-1.57, 6.98, 14.65], [-1.57, 5.09, 14.69], [-3.14, -0.58, 15.56], [-3.14, 7.63, 15.59], [-3.14, 5.09, 17.42], [-3.14, 7.05, 17.45], [-1.57, 7.63, 18.32], [-1.57, -0.66, 18.36], [-1.57, 6.98, 20.08], [-1.57, 5.09, 20.12], [-3.14, -0.58, 20.99], [-3.14, 7.63, 21.02], [-3.13, 5.1, 22.87], [-3.13, 7.05, 22.89], [-1.56, 7.65, 23.76], [-1.55, -0.63, 23.78], [-1.51, 7.02, 25.51], [-1.56, 5.13, 25.65], [-3.12, -0.5, 26.4], [-3.01, 7.69, 26.58], [-0.0, 0.17, 6.82], [-9.42, -3.12, 6.61], [-7.85, -2.56, 7.37], [-7.85, -0.67, 7.48], [-7.85, -3.19, 9.22], [-7.85, 5.1, 9.3], [-0.0, 4.5, 10.12], [-0.0, 2.53, 10.14], [0.0, 0.0, 11.98], [0.0, 1.96, 12.01], [-7.85, -2.54, 12.88], [-7.85, -0.66, 12.92], [-7.85, -3.2, 14.65], [-7.85, 5.09, 14.69], [0.0, 4.51, 15.56], [0.0, 2.55, 15.59], [0.0, 0.0, 17.42], [0.0, 1.96, 17.45], [-7.85, -2.54, 18.32], [-7.85, -0.66, 18.36], [-7.85, -3.2, 20.08], [-7.85, 5.09, 20.12], [0.0, 4.51, 20.99], [0.0, 2.55, 21.02], [-9.41, -5.07, 22.85], [-9.42, -3.11, 22.88], [-7.82, -2.52, 23.71], [-7.87, -0.64, 23.78], [-7.79, -3.21, 25.44], [-7.8, 5.09, 25.52], [0.0, 4.53, 26.57], [-9.33, -2.48, 26.29], [-0.0, 5.26, 6.82], [-9.42, 1.96, 6.61], [-7.85, 2.53, 7.37], [-7.85, 4.42, 7.48], [-7.85, 1.89, 9.22], [-7.85, 0.01, 9.3], [-0.0, 9.59, 10.12], [-0.0, 7.62, 10.14], [0.0, 5.09, 11.98], [0.0, 7.05, 12.01], [-7.85, 2.54, 12.88], [-7.85, 4.43, 12.92], [-7.85, 1.89, 14.65], [-7.85, 0.0, 14.69], [0.0, 9.6, 15.56], [0.0, 7.63, 15.59], [0.0, 5.09, 17.42], [0.0, 7.05, 17.45], [-7.85, 2.54, 18.32], [-7.85, 4.43, 18.36], [-7.85, 1.89, 20.08], [-7.85, 0.0, 20.12], [0.0, 9.6, 20.99], [0.0, 7.63, 21.02], [-0.01, 5.1, 22.85], [-0.02, 7.06, 22.85], [-7.87, 2.55, 23.68], [-7.83, 4.44, 23.76], [-7.92, 1.91, 25.41], [-7.89, 0.02, 25.57], [-9.37, 4.68, 26.43], [-9.37, 2.69, 26.49], [-5.12, 0.31, 39.51], [-6.93, -1.11, 38.61], [-7.42, 1.11, 37.87], [-6.94, -1.1, 36.26], [-7.42, 1.13, 35.41], [-5.21, 0.45, 34.58], [-7.41, 1.12, 32.96], [-5.21, 0.45, 32.16], [-7.0, -0.97, 31.29], [-5.21, 0.54, 29.63], [-7.04, -0.86, 28.69], [-6.59, 1.66, 27.67], [-7.81, 3.22, 39.51], [-0.2, 6.89, 38.61], [-0.69, 9.11, 37.87], [-0.21, 6.9, 36.26], [-0.69, 9.12, 35.41], [-7.9, 3.36, 34.58], [-0.68, 9.11, 32.96], [-7.88, 3.36, 32.19], [-0.29, 7.08, 31.53], [-7.92, 3.08, 29.71], [-0.63, 6.89, 29.22], [-0.81, 9.2, 29.69], [-3.77, 3.94, 39.51], [-5.59, 2.52, 38.61], [-6.07, 4.75, 37.87], [-5.6, 2.54, 36.26], [-6.07, 4.76, 35.41], [-3.86, 4.08, 34.58], [-6.06, 4.75, 32.96], [-3.8, 4.08, 32.19], [-5.67, 2.67, 31.52], [-3.75, 4.07, 29.73], [-5.58, 2.82, 29.23], [-6.3, 4.86, 30.2], [-1.08, 1.03, 39.51], [-2.89, -0.38, 38.61], [-3.38, 1.84, 37.87], [-2.9, -0.37, 36.26], [-3.38, 1.85, 35.41], [-1.17, 1.18, 34.58], [-3.37, 1.84, 32.96], [-1.2, 1.19, 32.08], [-3.01, -0.26, 31.36], [-1.17, 1.29, 29.51], [-2.99, -0.35, 28.78], [-3.38, 2.03, 27.95], [-6.47, -3.33, 39.51], [-8.28, 5.43, 38.61], [-8.77, -2.52, 37.87], [-8.29, -4.73, 36.26], [-8.76, -2.51, 35.41], [-6.56, -3.18, 34.58], [-8.76, -2.52, 32.96], [-6.61, -3.23, 32.09], [-8.46, -4.61, 31.22], [-6.81, -3.09, 29.66], [-8.36, 5.26, 28.63], [0.27, 2.28, 27.94], [-2.43, 7.58, 39.51], [-4.24, 6.16, 38.61], [-4.73, -1.79, 37.87], [-4.25, 6.17, 36.26], [-4.73, -1.78, 35.41], [-2.52, 7.72, 34.58], [-4.72, -1.79, 32.96], [-2.56, 7.72, 32.25], [-4.36, 6.32, 31.26], [-2.75, 7.69, 29.85], [-4.53, 6.25, 28.76], [-4.89, -1.68, 28.98], [-9.16, -0.42, 39.51], [-1.55, 3.25, 38.61], [-2.03, 5.47, 37.87], [-1.56, 3.27, 36.26], [-2.03, 5.49, 35.41], [-9.25, -0.28, 34.58], [-2.02, 5.48, 32.96], [-9.2, -0.29, 32.2], [-1.61, 3.44, 31.21], [-9.23, -0.4, 29.75], [-1.66, 3.55, 28.72], [-2.38, 5.56, 29.3]], "largest_force_eV_per_A": 0.047}, "notes_on_the_results": {"warnings": ["The joined cell has rearranged, moving an atom of H in LaH₂ by 2.2 Å, and another search could end elsewhere."]}, "run_times": ["structure search with the learned potential PET-MAD and D3 (276 atoms): 559 s on 16 vCPUs (Intel Xeon).", "r²SCAN+rVV10 potentials and edges of a bulk crystal in our DFT code (8 atoms): 5 s on 16 vCPUs (AMD EPYC).", "HSE06 band edges of a bulk crystal in our DFT code (8 atoms): 7 s on 16 vCPUs (AMD EPYC).", "r²SCAN+rVV10 relaxation of a slab in our DFT code, 3 runs (84 to 276 atoms): 37 to 2,070 s each on 16 vCPUs (AMD EPYC).", "r²SCAN+rVV10 single point of a slab in our DFT code (276 atoms): 484 s on 60 vCPUs (Intel Xeon).", "r²SCAN+rVV10 single point of a slab in our DFT code, 2 runs (84 to 192 atoms): 29 to 292 s each on 16 vCPUs (AMD EPYC)."]}